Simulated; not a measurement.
{"formula": "BaNiSn", "space_group": "Pnma", "property": "orbital make-up of the electronic states", "method": {"name": "r²SCAN, with Löwdin's projections of the states", "program": "our DFT code", "known_error": "In our tests on 61 crystals, our DFT code and VASP agreed within 0.05 eV on a centre and 1 point on a share nine times in ten, but another choice of orbitals often changes a share by 10 to 60% of itself, and typically moves a centre by 0.1 eV, or by 0.3 for an early metal's d and 0.7 for a metal's p."}, "notes": ["Our DFT code projects the states on free atoms' orbitals, made orthogonal by Löwdin's method, and our own script averages over energy, so counts and shares are approximate.", "A shell's centre is the mean energy of the middle 80% of its filled states, over all its element's atoms, and its marks are the means around their 10% and 90% points. Its count includes its share of the bonds, so a formally empty shell has one too.", "Energies are from the Fermi level, and states are counted down to −12 eV, or −17 for Ba 5p, Sn 5s and Sn 5p. A shell may have gaps between its marks, so its centre is a mean and needn't be a level. Weight in a distant band can pull a mark far out, and the centre too.", "Densities of states are of both spins, and are converged to about 5%, except beside narrow peaks and in dips. Those at the Fermi level are averaged over about 0.1 eV, so beside a steep edge they take in its tail.", "The rest of the states lies in shells that aren't named, such as most elements' outer s, or in no orbital, as between the atoms. Most metals' empty p shells aren't projected on, so their neighbours' counts and shares take in part of that weight.", "The empty d shell of Ba is projected on for the shares, and not for the counts.", "The d shell of Ba is wide enough to take in part of the neighbours' states, so its weight at the Fermi level can be too high.", "These states are calculated without spin–orbit coupling, which would split Ba 5p and Sn 5p."], "structure": {"cell": {"a": 6.053, "b": 4.431, "c": 12.689}, "sites": [["Ba", "4c", 0.1234, 0.25, 0.1406], ["Ni", "4c", 0.0864, 0.25, 0.4599], ["Sn", "4c", 0.3696, 0.25, 0.8697]], "relaxed_in": "r²SCAN", "starting_structure": "a guess, made by putting other elements into another crystal's structure, and relaxing or resizing it with learned potentials"}, "values": {"filled_shells": {"Ba 5p": {"electrons_per_atom": 6.0, "centre_eV": -13.96, "lower_mark_eV": -14.2, "upper_mark_eV": -13.8}, "Ni 3d": {"electrons_per_atom": 9.0, "centre_eV": -1.63, "lower_mark_eV": -2.6, "upper_mark_eV": -0.8}, "Sn 5s": {"electrons_per_atom": 1.7, "centre_eV": -7.36, "lower_mark_eV": -8.3, "upper_mark_eV": -4.2}, "Sn 5p": {"electrons_per_atom": 3.6, "centre_eV": -2.1, "lower_mark_eV": -4.1, "upper_mark_eV": -0.4}}, "states_at_the_fermi_level_per_eV_per_atom": 0.66, "mean_states_per_eV_per_atom_in_ranges_from_the_fermi_level": {"−1.5 to 0 eV": 1.32, "−0.3 to 0 eV": 0.61, "0 to 0.3 eV": 0.58, "0 to 1.5 eV": 0.61}, "shares_at_the_fermi_level_percent": {"Ni 3d": 36, "Sn 5p": 34, "Ba 5d": 21, "Sn 5s": 2, "the rest": 7}, "states_at_the_fermi_level_per_eV_per_atom_of_its_element": {"Ba 5d": 0.42, "Ni 3d": 0.72, "Sn 5s": 0.036, "Sn 5p": 0.68}}, "ground_state": {"method": "r²SCAN", "program": "our DFT code", "energy_above_hull_meV_per_atom": 79, "magnetic_order": "none"}, "notes_on_the_results": {"notes": ["Within 1.5 eV of the Fermi level the density of states, per eV and atom and averaged over about 0.1 eV, is highest (3.40) at −1.40 eV. It stays above half of that from −1.78 to −1.07 eV, which reaches beyond those 1.5 eV. Within 1.5 eV of the Fermi level it is lowest (0.41) at +0.95 eV."]}, "run_times": {"this_property": ["Our DFT code, r²SCAN single point with density of states, 2 runs (12 atoms, 144 k-points, 990-point k-mesh for the density of states): 63 to 75 s each on 16 vCPUs (Intel Xeon).", "Of these, the runs added for the analysis of the shells (methods run: r²SCAN) used 20 vCPU-minutes.", "Of these, the runs added for the analysis of the Fermi level (methods run: r²SCAN) used 17 vCPU-minutes.", "A calculation may also rest on runs that weren't added for it."]}}